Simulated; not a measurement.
{"formula": "La2GeWO8", "space_group": "I-4", "property": "Raman spectrum", "method": {"name": "harmonic modes at Γ, from force constants, Born charges and Raman tensors by perturbation theory in r²SCAN, with Placzek's formula for a powder's areas at 532 nm and 300 K, off resonance", "program": "The DFT code, with our own scripts for the modes, their symmetries and their areas", "known_error": "In our tests on 40 insulators, half of 110 measured Raman lines were met within 1.4%, and nine in ten within 7%; the line of largest area was the one that is measured strongest in 8 of 10 crystals (whose spectra we took from memory), and no efficiency was set against a measured one."}, "notes": ["Strongest means of largest area. Widths aren't calculated, and a narrow line may stand taller.", "Only a few kinds of bond are examined in naming a mode's motion, so it may also stretch others.", "Polar modes are given at their transverse frequencies, with only the Raman area that is scattered within about 15 cm⁻¹ of those. Their longitudinal and oblique waves scatter at other frequencies, and are left out of the lines, the total and the shares.", "Stability away from Γ wasn't calculated.", "The values leave out spin–orbit coupling.", "The remaining notes are on the crystal's structure and ground state.", "In a wide-gap oxide of Ti, V, Nb, Ta, Mo or W, the gap in r²SCAN is typically 0 to 15% below the measured edge of absorption, by our tests."], "caution": "The crystal's structure or ground state is in some doubt; see the notes after the results.", "structure": {"cell": {"a": 5.301, "c": 11.676}, "sites": [["La", "2a", 0, 0, 0], ["La", "2c", 0, 0.5, 0.25], ["Ge", "2b", 0, 0, 0.5], ["W", "2d", 0, 0.5, 0.75], ["O", "8g", 0.1419, 0.2506, 0.8301], ["O", "8g", 0.153, 0.7652, 0.4156]], "relaxed_in": "r²SCAN", "starting_structure": "a guess, made by putting other elements into another crystal's structure, and relaxing or resizing it with learned potentials"}, "values": {"lines_allowed_by_symmetry": 24, "strongest_line_cm-1": 932, "strongest_line_percent_of_area": 37, "strongest_line_efficiency_1e-9_per_cm_per_sr": 370, "total_efficiency_1e-9_per_cm_per_sr": 1000, "lines": [{"frequency_cm-1": 49, "symmetry": "B", "area_percent_of_strongest": null, "kinetic_energy_and_motion": "W 53%, O 20%, La 19%"}, {"frequency_cm-1": 101, "symmetry": "E", "area_percent_of_strongest": 19, "kinetic_energy_and_motion": "O 36%, La 30%, W 24%"}, {"frequency_cm-1": 130, "symmetry": "E", "area_percent_of_strongest": 4, "kinetic_energy_and_motion": "La 56%, O 42%"}, {"frequency_cm-1": 150, "symmetry": "E", "area_percent_of_strongest": 6, "kinetic_energy_and_motion": "La 46%, O 27%, W 23%"}, {"frequency_cm-1": 164, "symmetry": "B", "area_percent_of_strongest": 2, "kinetic_energy_and_motion": "La 44%, Ge 29%, O 25%"}, {"frequency_cm-1": 177, "symmetry": "B", "area_percent_of_strongest": "<1", "kinetic_energy_and_motion": "La 87%"}, {"frequency_cm-1": 208, "symmetry": "E", "area_percent_of_strongest": 1, "kinetic_energy_and_motion": "O 46%, Ge 29%, La 23%"}, {"frequency_cm-1": 220, "symmetry": "A", "area_percent_of_strongest": 13, "kinetic_energy_and_motion": "O 100%"}, {"frequency_cm-1": 260, "symmetry": "A", "area_percent_of_strongest": 5, "kinetic_energy_and_motion": "O 100%"}, {"frequency_cm-1": 263, "symmetry": "B", "area_percent_of_strongest": "<1", "kinetic_energy_and_motion": "O 73%, Ge 21%"}, {"frequency_cm-1": 278, "symmetry": "E", "area_percent_of_strongest": 10, "kinetic_energy_and_motion": "O 86%"}, {"frequency_cm-1": 324, "symmetry": "A", "area_percent_of_strongest": 27, "kinetic_energy_and_motion": "O 100%"}, {"frequency_cm-1": 336, "symmetry": "E", "area_percent_of_strongest": 6, "kinetic_energy_and_motion": "O 77%, Ge 21%"}, {"frequency_cm-1": 340, "symmetry": "B", "area_percent_of_strongest": 25, "kinetic_energy_and_motion": "O 98%"}, {"frequency_cm-1": 404, "symmetry": "E", "area_percent_of_strongest": 13, "kinetic_energy_and_motion": "O 94%"}, {"frequency_cm-1": 411, "symmetry": "B", "area_percent_of_strongest": 6, "kinetic_energy_and_motion": "O 87%"}, {"frequency_cm-1": 428, "symmetry": "B", "area_percent_of_strongest": 5, "kinetic_energy_and_motion": "O 96%"}, {"frequency_cm-1": 473, "symmetry": "A", "area_percent_of_strongest": 9, "kinetic_energy_and_motion": "O 100%"}, {"frequency_cm-1": 640, "symmetry": "B", "area_percent_of_strongest": 1, "kinetic_energy_and_motion": "O 85%; stretches Ge–O"}, {"frequency_cm-1": 647, "symmetry": "E", "area_percent_of_strongest": 2, "kinetic_energy_and_motion": "O 83%, Ge 17%; stretches Ge–O"}, {"frequency_cm-1": 720, "symmetry": "A", "area_percent_of_strongest": 6, "kinetic_energy_and_motion": "O 100%; stretches Ge–O"}, {"frequency_cm-1": 782, "symmetry": "E", "area_percent_of_strongest": 7, "kinetic_energy_and_motion": "O 88%; stretches W–O"}, {"frequency_cm-1": 808, "symmetry": "B", "area_percent_of_strongest": 4, "kinetic_energy_and_motion": "O 89%; stretches W–O"}, {"frequency_cm-1": 932, "symmetry": "A", "area_percent_of_strongest": 100, "kinetic_energy_and_motion": "O 100%; stretches W–O"}], "optical_modes_by_where_symmetry_allows_them": {"Raman": "6A", "Raman and infrared": "9B + 9E"}, "mean_electronic_permittivity": 4.14}, "ground_state": {"method": "r²SCAN", "program": "dft", "energy_above_hull_meV_per_atom": 0, "magnetic_order": "none"}, "notes_on_the_results": {"notes": ["Its lines under 50 cm⁻¹ aren't counted among the strongest, in the shares or in the efficiencies. They lie close to the laser's own line, and their areas go nearly as the inverse square of an unsure frequency. As calculated, and in percent of the strongest line above 50 cm⁻¹, the area is 28 at 49 cm⁻¹.", "In the vibration at 932 cm⁻¹, with the largest move of an atom taken as 0.1 Å, the first-order changes of length include +0.10 Å for W–O (1.79 Å long) and −0.07 to 0.00 Å for La–O (2.50 to 2.52 Å long, and changing most at 2.50).", "For the three strongest lines above 50 cm⁻¹, the sites with at least 15% of the kinetic energy are: O1 (100%) in the A line at 932 cm⁻¹; O2 (63%) and O1 (37%) in the A line at 324 cm⁻¹; O2 (66%) and O1 (31%) in the B line at 340 cm⁻¹. An element's sites are numbered in the structure's order.", "The remaining notes are on the crystal's structure and ground state.", "In a separate calculation of its elastic constants at 0 K, a strain lowered the structure's energy, so it came out mechanically unstable. These values are for it undistorted."]}, "run_times": {"this_property": ["r²SCAN DFPT Γ-point phonons, permittivity and Born charges with their ground state (12 atoms, 75 k-points, further k-points of its own for the field's response): 21 s on 16 vCPUs (AMD EPYC).", "r²SCAN DFPT Raman tensors and χ⁽²⁾ with their ground state (12 atoms, 3×3×3 k-mesh, 4×4×4 k-mesh for the density and further k-points of its own for the field's response): 45 s on 16 vCPUs (Intel Xeon).", "Together these used 18 vCPU-minutes."]}}